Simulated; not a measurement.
{"title": "Ordered monolayers of R–NH₂ (R = octadecyl) on bare anatase TiO₂(101)", "method": "Plane-wave PAW DFT in VASP 6.6.1, at 0 K with no vibrations. rev-vdW-DF2 relaxed the structures, and r²SCAN+rVV10, optB88-vdW and BEEF-vdW are single points on those. The three vdW-DFs use VASP's recommended PAW datasets at 500 eV, and r²SCAN+rVV10 harder ones at 600 eV. The single points have real-space projectors, a dipole correction and on a metal a finer mesh of k-points than the relaxations. Smearing is Gaussian, of 0.15 eV on a metal and otherwise 0.03, and energies are extrapolated to none. At each density, rigid molecules with extended chains were packed from random starts, the learned potential PET-MAD-S with D3 relaxed and varied the best of those, and DFT relaxed the lowest few. The free molecule is the lowest of up to four conformers, with its chain extended. A second search on the potential began from the lowest arrangements of the heads and their protons that it had found with ethyl tails.", "known_errors": "This kind of calculation missed our marks against measured monolayers, each of which was compared at its measured density, or else at the one with the lowest energy per molecule. For 33 layers the change of work function was off by 0.5 to 0.6 eV (69 to 87%, by the functional), mostly too negative, which is about as poor as guessing one value. Only 8 of those were measured from a clean face, and there rev-vdW-DF2 was off by 0.4 eV (56%). The tilts of 22 were off by 23° (109%), mostly too large. The thicknesses of 13 were off by 18%, and the densities of 18 by 19%, both mostly too small. The energies are unchecked. A second, harder search of 55 random layers found a packing over 0.1 eV lower for 3 of them, by up to 0.3 eV (16%). It moved their changes of work function, which depend strongly on the packing, by about 0.14 eV (12%) on average, and by up to 1.6 eV. Finer k-points moved 16 layers' energies by at most 0.02 eV (0.3% on average). The layer is a perfect crystal with at most three molecules in its cell, on a flat face. So small a cell can space the heads unevenly, which overstates a layer's crowding. A real layer has disordered chains, domains and pinholes, and may rebuild the face, as thiolates do on Cu, Ag and Au by binding adatoms. The search started from the stated form of the head, with acidic protons free to move, so another form may be lower. No barrier to forming the layer, or to its falling apart, was calculated. The energies leave out the entropy that a gas loses on binding, and any solvent, so they don't by themselves say which density forms. ", "face": {"name": "bare anatase TiO₂(101)", "made": "The slab was cut from the bulk crystal, with 4 corrugated layers, of which the lowest is held. Its back is bare and relaxed. It keeps the lattice constants of r²SCAN+rVV10, and was relaxed again in each layer's own cell."}, "molecule": {"formula": "C₁₈H₃₉N", "smiles": "NCCCCCCCCCCCCCCCCCC", "R": "octadecyl"}, "equation": "R–NH₂ → RNH₂*", "notation": "* marks what is on the face, and a negative energy is downhill from the clean face and the gas. A tilt is from the face's normal, and the thickness runs from the clean face's highest atom to each molecule's highest, both other than H, and is averaged over the cell's molecules. The change of work function is that of the vacuum level over the face, against that under the slab. It leaves out band bending.", "layers": [{"molecules_per_nm²": 5.17, "area_per_molecule_Å²": 19.3, "molecules_in_the_cell": 2, "k_points": "3×3", "energy_of_the_equation_per_molecule_eV": {"rev-vdW-DF2": -2.53, "r²SCAN+rVV10": -2.65, "optB88-vdW": -3.24, "BEEF-vdW": -1.91}, "energy_per_area_in_rev-vdW-DF2_eV_per_nm²": -13.1, "change_of_work_function_eV": {"rev-vdW-DF2": -2.89, "r²SCAN+rVV10": -2.92, "optB88-vdW": -2.9, "BEEF-vdW": -2.87}, "tilt_of_each_tail_degrees": [27, 26], "thickness_Å": 22.0, "gauche_bonds_within_the_cell's_tails": 0, "each_molecule's_bonds_to_the_face_Å": ["N–Ti 2.34", "N–Ti 2.33"], "packings_relaxed_with_the_potential": 236, "DFT's_other_packings_above_it_eV_per_molecule": [0.06, 0.26]}, {"molecules_per_nm²": 3.45, "area_per_molecule_Å²": 29.0, "molecules_in_the_cell": 2, "k_points": "2×3", "energy_of_the_equation_per_molecule_eV": {"rev-vdW-DF2": -2.63, "r²SCAN+rVV10": -2.74, "optB88-vdW": -3.32, "BEEF-vdW": -2.08}, "energy_per_area_in_rev-vdW-DF2_eV_per_nm²": -9.0, "change_of_work_function_eV": {"rev-vdW-DF2": -2.18, "r²SCAN+rVV10": -2.21, "optB88-vdW": -2.19, "BEEF-vdW": -2.17}, "tilt_of_each_tail_degrees": [53, 53], "thickness_Å": 15.4, "gauche_bonds_within_the_cell's_tails": 0, "each_molecule's_bonds_to_the_face_Å": ["N–Ti 2.31", "N–Ti 2.31"], "packings_relaxed_with_the_potential": 240, "DFT's_other_packings_above_it_eV_per_molecule": [0.02, 0.3]}, {"molecules_per_nm²": 2.58, "area_per_molecule_Å²": 38.7, "molecules_in_the_cell": 1, "k_points": "3×3", "energy_of_the_equation_per_molecule_eV": {"rev-vdW-DF2": -2.67, "r²SCAN+rVV10": -2.82, "optB88-vdW": -3.37, "BEEF-vdW": -2.15}, "energy_per_area_in_rev-vdW-DF2_eV_per_nm²": -6.9, "change_of_work_function_eV": {"rev-vdW-DF2": -1.81, "r²SCAN+rVV10": -1.83, "optB88-vdW": -1.81, "BEEF-vdW": -1.8}, "tilt_of_each_tail_degrees": [64], "thickness_Å": 11.7, "gauche_bonds_within_the_cell's_tails": 0, "each_molecule's_bonds_to_the_face_Å": ["N–Ti 2.29"], "packings_relaxed_with_the_potential": 239, "DFT's_other_packings_above_it_eV_per_molecule": [0.04, 0.12]}], "between_the_densities": {"molecules_per_nm²_with_the_lowest_energy_per_molecule": {"rev-vdW-DF2": 2.58, "r²SCAN+rVV10": 2.58, "optB88-vdW": 2.58, "BEEF-vdW": 2.58}, "one_density_is_within_0.05_eV_of_the_lowest_in_every_method": true, "energy_of_each_added_molecule_eV": {"from 2.58 to 3.45 per nm²": {"rev-vdW-DF2": -2.5, "r²SCAN+rVV10": -2.5, "optB88-vdW": -3.2, "BEEF-vdW": -1.9}, "from 3.45 to 5.17 per nm²": {"rev-vdW-DF2": -2.3, "r²SCAN+rVV10": -2.5, "optB88-vdW": -3.1, "BEEF-vdW": -1.6}}, "note": "An added molecule's energy is a small difference between two layers, which magnifies their errors several times."}, "structure_of_one_layer": {"molecules_per_nm²": 5.17, "cell_Å": [[1.888, 5.124, 0.0], [-7.55, 0.0, 0.0], [0.0, 0.0, 60.0]], "atoms_Å": ["O -3.78 1.53 1.00 held", "Ti -3.78 3.12 1.88 held", "O -5.66 3.63 1.66 held", "O -3.78 5.08 2.40 held", "Ti -3.78 0.34 2.41 held", "O -3.78 2.17 3.38 held", "O -5.66 5.03 4.47", "Ti -0.00 1.66 5.33", "O -5.66 2.07 5.39", "O -0.00 3.56 5.97", "Ti -5.66 3.94 6.05", "O -0.01 0.62 6.89", "O -5.67 3.54 8.02", "Ti -0.00 0.21 8.84", "O -5.66 0.61 8.91", "O -0.00 2.09 9.54", "Ti -5.66 2.48 9.60", "O -5.64 4.28 10.41", "O -5.64 2.06 11.55", "Ti -5.67 3.92 12.39", "O -0.01 4.31 12.42", "O 0.01 0.63 13.22", "Ti -5.66 1.12 13.14", "O -5.70 2.84 13.92", "O -0.00 1.53 1.00 held", "Ti -0.00 3.12 1.88 held", "O -1.89 3.63 1.66 held", "O -0.00 5.08 2.40 held", "Ti -0.00 0.34 2.41 held", "O -0.00 2.17 3.38 held", "O -1.89 5.03 4.48", "Ti -3.78 1.65 5.33", "O -1.89 2.07 5.39", "O -3.78 3.56 5.98", "Ti -1.89 3.94 6.06", "O -3.77 0.62 6.89", "O -1.88 3.53 8.04", "Ti -3.78 0.20 8.85", "O -1.89 0.60 8.94", "O -3.78 2.09 9.52", "Ti -1.89 2.48 9.63", "O -1.91 4.28 10.43", "O -1.91 2.06 11.59", "Ti -1.89 3.89 12.41", "O -3.77 4.31 12.49", "O -3.78 0.63 13.27", "Ti -1.89 1.12 13.20", "O -1.84 2.79 13.99", "N 0.02 4.93 15.14", "C 0.01 5.30 16.56", "C 0.07 4.07 17.46", "C 0.01 4.35 18.97", "C 0.09 3.06 19.78", "C 0.01 3.26 21.29", "C 0.11 1.94 22.07", "C 0.02 2.12 23.59", "C 0.11 0.80 24.35", "C 0.02 0.96 25.87", "C 0.11 -0.36 26.63", "C 0.01 -0.20 28.14", "C 0.09 -1.52 28.90", "C -0.00 -1.36 30.42", "C 0.07 -2.68 31.18", "C -0.03 -2.51 32.70", "C 0.03 -3.83 33.47", "C -0.05 -3.65 34.99", "C -0.03 -4.97 35.75", "H 0.84 4.33 14.95", "H -0.77 4.29 14.95", "H -0.91 5.89 16.76", "H 0.86 5.98 16.76", "H -0.77 3.40 17.18", "H 0.99 3.51 17.23", "H -0.93 4.88 19.22", "H 0.84 5.03 19.26", "H 1.04 2.53 19.53", "H -0.72 2.38 19.46", "H -0.93 3.77 21.55", "H 0.83 3.94 21.62", "H 1.06 1.44 21.82", "H -0.70 1.26 21.73", "H -0.93 2.63 23.84", "H 0.82 2.80 23.93", "H -0.69 0.12 24.00", "H 1.06 0.29 24.09", "H 0.83 1.64 26.21", "H -0.93 1.47 26.12", "H -0.70 -1.04 26.28", "H 1.05 -0.87 26.37", "H 0.82 0.47 28.49", "H -0.93 0.32 28.40", "H 1.04 -2.03 28.65", "H -0.72 -2.19 28.56", "H -0.95 -0.84 30.67", "H 0.81 -0.69 30.77", "H 1.02 -3.19 30.93", "H -0.74 -3.35 30.84", "H 0.79 -1.84 33.05", "H -0.97 -1.98 32.95", "H 0.97 -4.36 33.22", "H -0.79 -4.49 33.13", "H 0.79 -3.01 35.32", "H -0.97 -3.09 35.24", "H 0.90 -5.54 35.54", "H -0.88 -5.61 35.46", "H -0.08 -4.82 36.84", "N -3.78 5.81 15.43", "C -3.75 4.54 16.17", "C -3.77 4.74 17.69", "C -3.70 3.44 18.50", "C -3.77 3.69 20.02", "C -3.68 2.40 20.85", "C -3.76 2.64 22.36", "C -3.66 1.35 23.17", "C -3.76 1.55 24.68", "C -3.67 0.24 25.47", "C -3.77 0.42 26.98", "C -3.68 -0.90 27.75", "C -3.78 -0.74 29.27", "C -3.70 -2.07 30.02", "C -3.79 -1.91 31.54", "C -3.73 -3.25 32.29", "C -3.81 -3.10 33.81", "C -3.76 -4.44 34.54", "C -3.81 -4.30 36.06", "H -4.62 6.36 15.68", "H -2.98 6.40 15.68", "H -2.86 3.98 15.85", "H -4.61 3.93 15.84", "H -2.91 5.39 17.98", "H -4.68 5.30 17.97", "H -2.77 2.90 18.26", "H -4.53 2.77 18.20", "H -4.71 4.22 20.26", "H -2.95 4.37 20.31", "H -2.73 1.88 20.61", "H -4.49 1.71 20.54", "H -4.71 3.16 22.60", "H -2.95 3.33 22.67", "H -2.71 0.84 22.93", "H -4.46 0.65 22.84", "H -2.96 2.24 25.01", "H -4.71 2.06 24.92", "H -4.47 -0.44 25.13", "H -2.71 -0.27 25.22", "H -2.96 1.10 27.33", "H -4.72 0.93 27.23", "H -4.49 -1.58 27.40", "H -2.73 -1.41 27.50", "H -4.73 -0.23 29.52", "H -2.97 -0.07 29.62", "H -2.75 -2.58 29.76", "H -4.51 -2.73 29.67", "H -4.74 -1.39 31.80", "H -2.98 -1.26 31.89", "H -4.55 -3.90 31.94", "H -2.79 -3.77 32.02", "H -4.75 -2.58 34.07", "H -2.99 -2.46 34.16", "H -4.59 -5.08 34.20", "H -2.83 -4.98 34.25", "H -4.74 -3.80 36.38", "H -2.96 -3.70 36.44", "H -3.77 -5.28 36.56"]}, "run_times": ["rev-vdW-DF2 relaxation of a molecule in VASP, with the learned potential PET-MAD-S choosing the steps, 2 runs (58 atoms): 467 to 495 s each on 32 vCPUs (AMD EPYC).", "single points of a molecule in VASP, in rev-vdW-DF2, optB88-vdW, BEEF-vdW (58 atoms): 461 s on 32 vCPUs (AMD EPYC).", "single points of a molecule in VASP, in r²SCAN+rVV10 (58 atoms): 605 s on 32 vCPUs (AMD EPYC).", "search over packings with the learned potential PET-MAD-S and D3, 12 runs (68 to 188 atoms): 264 to 1,641 s each on 32 vCPUs (AMD EPYC, Intel Xeon).", "rev-vdW-DF2 relaxation in VASP, with the learned potential PET-MAD-S choosing the steps, 12 runs (72 to 188 atoms): 760 to 3,486 s each on 32 vCPUs (AMD EPYC, Intel Xeon).", "rev-vdW-DF2 relaxation in VASP, with the learned potential PET-MAD-S choosing the steps, 3 runs (48 atoms): 758 to 1,393 s each on 16 vCPUs (AMD EPYC).", "single points in VASP, in rev-vdW-DF2, optB88-vdW, BEEF-vdW, 4 runs (72 to 188 atoms): 1,021 to 1,931 s each on 32 vCPUs (AMD EPYC).", "single points in VASP, in r²SCAN+rVV10, 5 runs (48 to 188 atoms): 1,121 to 3,654 s each on 32 vCPUs (AMD EPYC, Intel Xeon).", "single points in VASP, in rev-vdW-DF2, with spin, 3 runs (106 to 188 atoms): 894 to 1,311 s each on 32 vCPUs (AMD EPYC, Intel Xeon).", "single points in VASP, in rev-vdW-DF2, optB88-vdW, BEEF-vdW (48 atoms): 1,256 s on 16 vCPUs (AMD EPYC).", "search over packings with the learned potential PET-MAD-S and D3, 6 runs (58 to 106 atoms): 244 to 796 s each on 16 vCPUs (AMD EPYC)."]}